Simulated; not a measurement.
{"series": "Paramagnetic pairs with Al on a site of Zr in Hf₀.₅Zr₀.₅O₂ in hafnia's polar orthorhombic form, with Hf and Zr in alternate (001) planes, at the charge 0", "what_changes": "its partner (a small v is a vacancy)", "about": "These values are gathered from the members' own records, and the series may have further members that aren't given here. A pair of members is compared in the methods that have both. The methods disagree on it if two put it in opposite orders, each by more than any stated margin, and it's otherwise too close to tell if one is within that margin. Signs are counted likewise. A percentage is null where the mean size is within the margin. Agreement between methods doesn't show that they're right.", "quantities": [{"quantity": "the principal hyperfine coupling of ¹⁷⁷Hf, for the shell and along the axis where it's largest in HSE06, in MHz", "methods_and_checks": ["These are calculated by DFT in VASP, in HSE06, a dielectric-dependent PBE0, r²SCAN and PBEsol, all at HSE06's static structure, with no spin–orbit coupling. Even in the hybrids, a small isotropic part can be off by tens of per cent or more for that reason, as each record's tests on radicals show. Each cell has one k-point. For the same spin density a coupling goes as 1/S. Against measured couplings, HSE06's median error in size was 7% for nuclei other than transition-metal guests' own, which passed our check, and 39% for those, which missed it: d³ and d⁵ ions were too small, and the d⁷ and d⁸ ions of Co, Ni and Cu too large."], "members": [{"member": "C_O, S = 1/2", "note": "on site 1 of O's 4 kinds (1 Hf and 2 Zr at a mean 2.11 Å in the crystal); a small coupling of Zr is rough", "HSE06": -27.9, "DD-PBE0": -27.0, "r²SCAN": -32.6, "PBEsol": -22.4}, {"member": "Si_Hf, S = 1/2", "note": "a small coupling of Zr is rough; perhaps not the lowest state", "HSE06": -7.62, "DD-PBE0": -7.75, "r²SCAN": -9.25, "PBEsol": -8.99}, {"member": "Ti_Hf, S = 1/2", "note": "a small coupling of Zr is rough; perhaps not the lowest state", "HSE06": -13.2, "DD-PBE0": -12.5, "r²SCAN": -12.7, "PBEsol": -10.0}, {"member": "W_Hf, S = 1/2", "note": "a small coupling of Zr is rough; the PAW file's error in its metal's a is large", "HSE06": 18.8, "DD-PBE0": 19.1, "r²SCAN": 18.7, "PBEsol": 20.6}, {"member": "v_O, S = 1/2", "note": "on site 4 of O's 4 kinds (2 Hf and 2 Zr at a mean 2.19 Å in the crystal); a small coupling of Zr is rough; the PAW file's error in its metal's a is large", "HSE06": 104.0, "DD-PBE0": 104.0, "r²SCAN": 104.0}]}, {"quantity": "the principal hyperfine coupling of ¹⁷O, for the shell and along the axis where it's largest in HSE06, in MHz", "methods_and_checks": ["These are calculated by DFT in VASP, in HSE06, a dielectric-dependent PBE0, r²SCAN and PBEsol, all at HSE06's static structure, with no spin–orbit coupling. Even in the hybrids, a small isotropic part can be off by tens of per cent or more for that reason, as each record's tests on radicals show. Each cell has one k-point. For the same spin density a coupling goes as 1/S. Against measured couplings, HSE06's median error in size was 7% for nuclei other than transition-metal guests' own, which passed our check, and 39% for those, which missed it: d³ and d⁵ ions were too small, and the d⁷ and d⁸ ions of Co, Ni and Cu too large."], "members": [{"member": "C_O, S = 1/2", "note": "on site 1 of O's 4 kinds (1 Hf and 2 Zr at a mean 2.11 Å in the crystal); a small coupling of Zr is rough", "HSE06": -26.3, "DD-PBE0": -25.9, "r²SCAN": -36.4, "PBEsol": -22.4}, {"member": "Si_Hf, S = 1/2", "note": "a small coupling of Zr is rough; perhaps not the lowest state", "HSE06": -279.0, "DD-PBE0": -269.0, "r²SCAN": -305.0, "PBEsol": -211.0}, {"member": "Ti_Hf, S = 1/2", "note": "a small coupling of Zr is rough; perhaps not the lowest state", "HSE06": -304.0, "DD-PBE0": -293.0, "r²SCAN": -329.0, "PBEsol": -215.0}, {"member": "W_Hf, S = 1/2", "note": "a small coupling of Zr is rough; the PAW file's error in its metal's a is large", "HSE06": -11.8, "DD-PBE0": -11.8, "r²SCAN": -15.7, "PBEsol": -10.7}, {"member": "v_O, S = 1/2", "note": "on site 4 of O's 4 kinds (2 Hf and 2 Zr at a mean 2.19 Å in the crystal); a small coupling of Zr is rough; the PAW file's error in its metal's a is large", "HSE06": -15.3, "DD-PBE0": -15.1, "r²SCAN": -19.2, "PBEsol": -12.1}], "agreement": {"margin": 1.0, "all methods": {"on_each_member's_sign": {"agree": 5, "disagree": 0}, "on_each_pair's_order": {"agree": 10, "disagree": 0}}, "DD-PBE0 against HSE06": {"on_each_member's_sign": {"agree": 5, "disagree": 0}, "on_each_pair's_order": {"agree": 10, "disagree": 0}, "mean_difference": 4.32, "mean_absolute_difference_as_percent_of_the_mean_size": 3.4, "mean_absolute_difference_in_changes_between_members_as_percent_of_their_mean_size": 3.7}, "r²SCAN against HSE06": {"on_each_member's_sign": {"agree": 5, "disagree": 0}, "on_each_pair's_order": {"agree": 10, "disagree": 0}, "mean_difference": -13.8, "mean_absolute_difference_as_percent_of_the_mean_size": 10.8, "mean_absolute_difference_in_changes_between_members_as_percent_of_their_mean_size": 7.7}, "PBEsol against HSE06": {"on_each_member's_sign": {"agree": 5, "disagree": 0}, "on_each_pair's_order": {"agree": 10, "disagree": 0}, "mean_difference": 33.0, "mean_absolute_difference_as_percent_of_the_mean_size": 26.0, "mean_absolute_difference_in_changes_between_members_as_percent_of_their_mean_size": 28.4}}}, {"quantity": "the principal hyperfine coupling of ⁹¹Zr, for the shell and along the axis where it's largest in HSE06, in MHz", "methods_and_checks": ["These are calculated by DFT in VASP, in HSE06, a dielectric-dependent PBE0, r²SCAN and PBEsol, all at HSE06's static structure, with no spin–orbit coupling. Even in the hybrids, a small isotropic part can be off by tens of per cent or more for that reason, as each record's tests on radicals show. Each cell has one k-point. For the same spin density a coupling goes as 1/S. Against measured couplings, HSE06's median error in size was 7% for nuclei other than transition-metal guests' own, which passed our check, and 39% for those, which missed it: d³ and d⁵ ions were too small, and the d⁷ and d⁸ ions of Co, Ni and Cu too large."], "members": [{"member": "C_O, S = 1/2", "note": "on site 1 of O's 4 kinds (1 Hf and 2 Zr at a mean 2.11 Å in the crystal); a small coupling of Zr is rough", "HSE06": -13.6, "DD-PBE0": -14.4, "r²SCAN": -12.7, "PBEsol": -17.1}, {"member": "Si_Hf, S = 1/2", "note": "a small coupling of Zr is rough; perhaps not the lowest state", "HSE06": 3.19, "DD-PBE0": 3.23, "r²SCAN": 3.42, "PBEsol": 4.27}, {"member": "Ti_Hf, S = 1/2", "note": "a small coupling of Zr is rough; perhaps not the lowest state", "HSE06": 5.67, "DD-PBE0": 5.61, "r²SCAN": 5.81, "PBEsol": 5.55}, {"member": "W_Hf, S = 1/2", "note": "a small coupling of Zr is rough; the PAW file's error in its metal's a is large", "HSE06": -9.93, "DD-PBE0": -10.1, "r²SCAN": -9.13, "PBEsol": -11.5}, {"member": "v_O, S = 1/2", "note": "on site 4 of O's 4 kinds (2 Hf and 2 Zr at a mean 2.19 Å in the crystal); a small coupling of Zr is rough; the PAW file's error in its metal's a is large", "HSE06": -112.0, "DD-PBE0": -108.0, "r²SCAN": -104.0, "PBEsol": -105.0}], "agreement": {"margin": 1.0, "all methods": {"on_each_member's_sign": {"agree": 5, "disagree": 0}, "on_each_pair's_order": {"agree": 10, "disagree": 0}}, "DD-PBE0 against HSE06": {"on_each_member's_sign": {"agree": 5, "disagree": 0}, "on_each_pair's_order": {"agree": 10, "disagree": 0}, "mean_difference": 0.602, "mean_absolute_difference_as_percent_of_the_mean_size": 3.5, "mean_absolute_difference_in_changes_between_members_as_percent_of_their_mean_size": 3.9}, "r²SCAN against HSE06": {"on_each_member's_sign": {"agree": 5, "disagree": 0}, "on_each_pair's_order": {"agree": 10, "disagree": 0}, "mean_difference": 2.01, "mean_absolute_difference_as_percent_of_the_mean_size": 7.0, "mean_absolute_difference_in_changes_between_members_as_percent_of_their_mean_size": 6.5}, "PBEsol against HSE06": {"on_each_member's_sign": {"agree": 5, "disagree": 0}, "on_each_pair's_order": {"agree": 10, "disagree": 0}, "mean_difference": 0.578, "mean_absolute_difference_as_percent_of_the_mean_size": 9.2, "mean_absolute_difference_in_changes_between_members_as_percent_of_their_mean_size": 9.4}}}]}